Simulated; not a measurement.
{"formula": "Nb3PTe3", "space_group": "P6_3/m", "property": "Bader charges", "method": {"name": "r²SCAN, with Bader's analysis of the density", "program": "our DFT code", "known_error": "In our tests on over 100 crystals, our DFT code's and VASP's mean charges of an element differed by 0.01 e in the median, and by about 0.3 e at most, in perchlorates, where our DFT code's match a calculation with all the electrons."}, "notes": ["A Bader charge is not an oxidation state: in a salt it's usually smaller, and in an alloy it also counts how the atoms share the space.", "Our own script averages the atoms' charges, and gives any maximum of the density on a bond between two like atoms of a non-metal or metalloid to those atoms.", "Electrons between the atoms, as in an electride, count as an atom's unless the density has a maximum there.", "The values leave out spin–orbit coupling."], "structure": {"cell": {"a": 10.415, "c": 3.543}, "sites": [["Nb", "6h", 0.5111, 0.137, 0.25], ["P", "2c", "1/3", "2/3", 0.25], ["Te", "6h", 0.3288, 0.2825, 0.25]], "relaxed_in": "r²SCAN", "starting_structure": "a guess, made by putting other elements into another crystal's structure, and relaxing or resizing it with learned potentials"}, "values": {"mean_charges_e": {"Nb": 1.14, "P": -1.38, "Te": -0.68}, "mean_basin_volumes_Å3": {"Nb": 15.1, "P": 20.2, "Te": 32.1}}, "ground_state": {"method": "r²SCAN", "program": "our DFT code", "energy_above_hull_meV_per_atom": 43, "magnetic_order": "none"}, "notes_on_the_results": {"notes": ["The basins leave out 3% of the cell, where the density is under 0.001 electrons per bohr³."]}, "run_times": {"this_property": ["Our DFT code, r²SCAN single point with Bader charges (14 atoms, 350 k-points): 16 s on 16 vCPUs (AMD EPYC)."]}}